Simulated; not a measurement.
{"formula": "K2MgU3O11", "space_group": "R-3c", "property": "orbital make-up of the electronic states", "method": {"name": "r²SCAN, with Löwdin's projections of the states", "program": "our DFT code", "known_error": "In our tests on 61 crystals, our DFT code and VASP agreed within 0.05 eV on a centre and 1 point on a share nine times in ten, but another choice of orbitals often changes a share by 10 to 60% of itself, and typically moves a centre by 0.1 eV, or by 0.3 for an early metal's d and 0.7 for a metal's p."}, "notes": ["Our DFT code projects the states on free atoms' orbitals, made orthogonal by Löwdin's method, and our own script averages over energy, so counts and shares are approximate.", "A shell's centre is the mean energy of the middle 80% of its filled states, over all its element's atoms, and its marks are the means around their 10% and 90% points. Its count includes its share of the bonds, so a formally empty shell has one too.", "What a shell has below the lowest energy that is counted, as in the 2s bands of N, O and F, is left out, so its count can be short.", "Energies are from the valence-band top, and states are counted down to −12 eV, or −17 for K 3p. A shell may have gaps between its marks, so its centre is a mean and needn't be a level. Weight in a distant band can pull a mark far out, and the centre too.", "In reality the 5f states of U are much changed by spin–orbit coupling and by correlation, which are left out, so their figures are only a rough guide.", "The shares of the highest filled and the lowest empty state are means over any states that are degenerate with them. Those within 0.3 eV can differ, since a flatter band nearby can outweigh that state.", "The rest of the states lies in shells that aren't named, such as most elements' outer s, or in no orbital, as between the atoms. Most metals' empty p shells aren't projected on, so their neighbours' counts and shares take in part of that weight.", "The d shell of U is wide enough to take in part of the neighbours' states, so its weight in the filled states can be too high.", "The remaining notes are on the crystal's structure and ground state.", "Where empty 5f levels set the gap, that in r²SCAN can be far narrower than a hybrid functional's, and we haven't tested it against measurement.", "With spin–orbit coupling a gap in r²SCAN is usually too narrow, so it needn't be nearer the real one than the gap without."], "caution": "The crystal's structure or ground state is in some doubt; see the notes after the results.", "structure": {"cell": {"a": 6.818, "c": 36.439}, "sites": [["K", "12c", 0, 0, 0.1725], ["Mg", "6b", 0, 0, 0], ["U", "18e", 0.3666, 0, 0.25], ["O", "12c", 0, 0, 0.0964], ["O", "18e", 0.7488, 0, 0.25], ["O", "36f", 0.0197, 0.2716, 0.5321]], "relaxed_in": "r²SCAN", "starting_structure": "a guess, made by putting other elements into another crystal's structure, and relaxing or resizing it with learned potentials"}, "values": {"filled_shells": {"K 3p": {"electrons_per_atom": 6.0, "centre_eV": -11.71, "lower_mark_eV": -11.8, "upper_mark_eV": -11.6}, "U 6d": {"electrons_per_atom": 1.7, "centre_eV": -3.51, "lower_mark_eV": -4.6, "upper_mark_eV": -2.2}, "U 5f": {"electrons_per_atom": 2.5, "centre_eV": -2.07, "lower_mark_eV": -3.4, "upper_mark_eV": -0.8}, "O 2p": {"electrons_per_atom": 4.6, "centre_eV": -2.41, "lower_mark_eV": -4.1, "upper_mark_eV": -0.7}}, "shares_within_0.3_eV_of_the_valence_band_top_percent": {"O 2p": 80, "U 5f": 12, "U 6d": 1, "the rest": 8}, "shares_within_0.3_eV_of_the_conduction_band_bottom_percent": {"U 5f": 97, "O 2p": 2, "the rest": 1}, "shares_of_the_highest_filled_state_percent": {"O 2p": 72, "U 5f": 17, "the rest": 11}, "shares_of_the_lowest_empty_state_percent": {"U 5f": 98, "O 2p": 2}}, "ground_state": {"method": "r²SCAN", "program": "our DFT code", "energy_above_hull_meV_per_atom": 0, "magnetic_order": "none"}, "notes_on_the_results": {"notes": ["The highest energy at which K 3p holds most of the states is −11.57 eV, and the next band begins 6.60 eV above that.", "The remaining notes are on the crystal's structure and ground state.", "The ground state's band edges weren't searched for again with spin–orbit coupling, so its gap with that may be too wide."]}, "run_times": {"this_property": ["Our DFT code, r²SCAN single point with density of states (34 atoms, 5×5×5 k-mesh, 10×10×10 k-mesh for the density of states): 2.5 min on 16 vCPUs (Intel Xeon)."]}}